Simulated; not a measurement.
{"series": "Mo clusters on Cu(100)", "what_changes": "the number of atoms", "about": "These values are gathered from the members' own records, and the series may have further members that aren't given here. A pair of members is compared in the methods that have both. The methods disagree on it if two put it in opposite orders, each by more than any stated margin, and it's otherwise too close to tell if one is within that margin. Signs are counted likewise. A percentage is null where the mean size is within the margin. Agreement between methods doesn't show that they're right.", "quantities": [{"quantity": "binding of the last atom, against a lone adatom, in eV", "methods_and_checks": ["Slab DFT in our DFT code, on the lowest flat and heaped clusters that a search with learned potentials and DFT found. Each semilocal method relaxed those, and any hybrid's or VASP's values are single points. A positive binding is a gain. One that breaks or much stretches a bond of the slab counts as reacted, and is used only where no other was found, or where most clusters react. A cluster is heaped if an atom sits on top of others, or stands over 1.2 Å above one and clearly further from the slab, so an upright one counts. Any other is called flat, and can be tilted, puckered or even three-dimensional. Either may be a saddle. This method missed our own marks against measurements. In r²SCAN+rVV10, dimers' binding on metals had a median error of 47% (0.09 eV; always guessing the measured median gives 34%), too strong in 6 of 14, with the right sign in 10 of 11 changes over 0.1 eV. Lone atoms' binding, nearly all on metals, had a median error of 26% (0.53 eV; always guessing the measured median gives 15%), too strong in 21 of 26, with the right sign in 48 of 62 changes over 0.1 eV. Whether the flat cluster of six is the lower gave the observed wetting in 50 of 59 pairs, and wrongly said 'wets' in 9 and 'does not wet' in 0, while guessing that metals alone are wetted gets 50. No nitride, silica or passivated face was among these. The search can miss a form's lowest cluster, and the slab, its mesh or a sheet's cell can be too small. A search of twice the effort from another seed, on 25 random pairs whose surface mostly stays intact, ended over 0.1 eV lower for 8 of 129 structures and as much higher for 1 (by at most 1.2 eV, or 11% of that one's binding against free atoms). It found 6 forms that the first hadn't, and missed 3. With a denser mesh (and a metal one layer thicker) or a wider sheet, the binding per atom of 12 clusters of four against free atoms moved by at most 0.09 eV (2%). Heaped less flat moved by at most 0.11 eV (10% of its mean size), but for one case whose new search missed the lowest heap, by 2.0 eV."], "members": [{"member": "2 atoms", "r²SCAN+rVV10": 2.15, "RPBE": 2.73, "PBEsol": 3.37}, {"member": "3 atoms", "r²SCAN+rVV10": 1.56, "RPBE": 1.84, "PBEsol": 2.28}, {"member": "4 atoms", "r²SCAN+rVV10": 2.52, "RPBE": 2.74, "PBEsol": 3.23}, {"member": "5 atoms", "note": "A reacted structure lies 0.9 eV lower in r²SCAN+rVV10. Its own record lists doubts.", "r²SCAN+rVV10": 1.17, "RPBE": 1.65, "PBEsol": 1.87}, {"member": "6 atoms", "note": "Its own record lists doubts.", "r²SCAN+rVV10": 2.6, "RPBE": 2.6, "PBEsol": 3.25}], "agreement": {"margin": 0.05, "all methods": {"on_each_member's_sign": {"agree": 5, "disagree": 0}, "on_each_pair's_order": {"agree": 7, "disagree": 3}}, "RPBE against r²SCAN+rVV10": {"on_each_member's_sign": {"agree": 5, "disagree": 0}, "on_each_pair's_order": {"agree": 7, "disagree": 2, "too_close_to_tell": 1}, "mean_difference": 0.312, "mean_absolute_difference_as_percent_of_the_mean_size": 15.6, "mean_absolute_difference_in_changes_between_members_as_percent_of_their_mean_size": 37.2}, "PBEsol against r²SCAN+rVV10": {"on_each_member's_sign": {"agree": 5, "disagree": 0}, "on_each_pair's_order": {"agree": 7, "disagree": 2, "too_close_to_tell": 1}, "mean_difference": 0.8, "mean_absolute_difference_as_percent_of_the_mean_size": 40.0, "mean_absolute_difference_in_changes_between_members_as_percent_of_their_mean_size": 30.4}}}, {"quantity": "energy per atom over the bulk metal, in eV", "methods_and_checks": ["Slab DFT in our DFT code, on the lowest flat and heaped clusters that a search with learned potentials and DFT found. Each semilocal method relaxed those, and any hybrid's or VASP's values are single points. A positive binding is a gain. One that breaks or much stretches a bond of the slab counts as reacted, and is used only where no other was found, or where most clusters react. A cluster is heaped if an atom sits on top of others, or stands over 1.2 Å above one and clearly further from the slab, so an upright one counts. Any other is called flat, and can be tilted, puckered or even three-dimensional. Either may be a saddle. This method missed our own marks against measurements. In r²SCAN+rVV10, dimers' binding on metals had a median error of 47% (0.09 eV; always guessing the measured median gives 34%), too strong in 6 of 14, with the right sign in 10 of 11 changes over 0.1 eV. Lone atoms' binding, nearly all on metals, had a median error of 26% (0.53 eV; always guessing the measured median gives 15%), too strong in 21 of 26, with the right sign in 48 of 62 changes over 0.1 eV. Whether the flat cluster of six is the lower gave the observed wetting in 50 of 59 pairs, and wrongly said 'wets' in 9 and 'does not wet' in 0, while guessing that metals alone are wetted gets 50. No nitride, silica or passivated face was among these. The search can miss a form's lowest cluster, and the slab, its mesh or a sheet's cell can be too small. A search of twice the effort from another seed, on 25 random pairs whose surface mostly stays intact, ended over 0.1 eV lower for 8 of 129 structures and as much higher for 1 (by at most 1.2 eV, or 11% of that one's binding against free atoms). It found 6 forms that the first hadn't, and missed 3. With a denser mesh (and a metal one layer thicker) or a wider sheet, the binding per atom of 12 clusters of four against free atoms moved by at most 0.09 eV (2%). Heaped less flat moved by at most 0.11 eV (10% of its mean size), but for one case whose new search missed the lowest heap, by 2.0 eV."], "members": [{"member": "2 atoms", "r²SCAN+rVV10": 2.24, "RPBE": 2.11, "PBEsol": 2.28}, {"member": "3 atoms", "r²SCAN+rVV10": 2.08, "RPBE": 1.95, "PBEsol": 2.08}, {"member": "4 atoms", "r²SCAN+rVV10": 1.76, "RPBE": 1.65, "PBEsol": 1.74}, {"member": "5 atoms", "note": "A reacted structure lies 0.9 eV lower in r²SCAN+rVV10. Its own record lists doubts.", "r²SCAN+rVV10": 1.84, "RPBE": 1.68, "PBEsol": 1.81}, {"member": "6 atoms", "note": "Its own record lists doubts.", "r²SCAN+rVV10": 1.65, "RPBE": 1.55, "PBEsol": 1.63}], "agreement": {"margin": 0.04, "all methods": {"on_each_member's_sign": {"agree": 5, "disagree": 0}, "on_each_pair's_order": {"agree": 9, "disagree": 0, "too_close_to_tell": 1}}, "RPBE against r²SCAN+rVV10": {"on_each_member's_sign": {"agree": 5, "disagree": 0}, "on_each_pair's_order": {"agree": 9, "disagree": 0, "too_close_to_tell": 1}, "mean_difference": -0.126, "mean_absolute_difference_as_percent_of_the_mean_size": 6.6, "mean_absolute_difference_in_changes_between_members_as_percent_of_their_mean_size": 9.3}, "PBEsol against r²SCAN+rVV10": {"on_each_member's_sign": {"agree": 5, "disagree": 0}, "on_each_pair's_order": {"agree": 10, "disagree": 0}, "mean_difference": -0.006, "mean_absolute_difference_as_percent_of_the_mean_size": 1.1, "mean_absolute_difference_in_changes_between_members_as_percent_of_their_mean_size": 10.7}}}, {"quantity": "heaped less flat, for the whole cluster (positive if flat is lower), in eV", "methods_and_checks": ["Slab DFT in our DFT code, on the lowest flat and heaped clusters that a search with learned potentials and DFT found. Each semilocal method relaxed those, and any hybrid's or VASP's values are single points. A positive binding is a gain. One that breaks or much stretches a bond of the slab counts as reacted, and is used only where no other was found, or where most clusters react. A cluster is heaped if an atom sits on top of others, or stands over 1.2 Å above one and clearly further from the slab, so an upright one counts. Any other is called flat, and can be tilted, puckered or even three-dimensional. Either may be a saddle. This method missed our own marks against measurements. In r²SCAN+rVV10, dimers' binding on metals had a median error of 47% (0.09 eV; always guessing the measured median gives 34%), too strong in 6 of 14, with the right sign in 10 of 11 changes over 0.1 eV. Lone atoms' binding, nearly all on metals, had a median error of 26% (0.53 eV; always guessing the measured median gives 15%), too strong in 21 of 26, with the right sign in 48 of 62 changes over 0.1 eV. Whether the flat cluster of six is the lower gave the observed wetting in 50 of 59 pairs, and wrongly said 'wets' in 9 and 'does not wet' in 0, while guessing that metals alone are wetted gets 50. No nitride, silica or passivated face was among these. The search can miss a form's lowest cluster, and the slab, its mesh or a sheet's cell can be too small. A search of twice the effort from another seed, on 25 random pairs whose surface mostly stays intact, ended over 0.1 eV lower for 8 of 129 structures and as much higher for 1 (by at most 1.2 eV, or 11% of that one's binding against free atoms). It found 6 forms that the first hadn't, and missed 3. With a denser mesh (and a metal one layer thicker) or a wider sheet, the binding per atom of 12 clusters of four against free atoms moved by at most 0.09 eV (2%). Heaped less flat moved by at most 0.11 eV (10% of its mean size), but for one case whose new search missed the lowest heap, by 2.0 eV."], "members": [{"member": "3 atoms", "r²SCAN+rVV10": 1.71, "RPBE": 1.21, "PBEsol": 1.64}, {"member": "4 atoms", "r²SCAN+rVV10": 1.78, "RPBE": 1.45, "PBEsol": 1.84}, {"member": "5 atoms", "note": "A reacted structure lies 0.9 eV lower in r²SCAN+rVV10. Its own record lists doubts.", "r²SCAN+rVV10": -0.04, "RPBE": -0.49, "PBEsol": -0.26}, {"member": "6 atoms", "note": "Its own record lists doubts.", "r²SCAN+rVV10": 1.26, "RPBE": 0.95, "PBEsol": 1.26}], "agreement": {"margin": 0.05, "all methods": {"on_each_member's_sign": {"agree": 3, "disagree": 0, "too_close_to_tell": 1}, "on_each_pair's_order": {"agree": 6, "disagree": 0}}, "RPBE against r²SCAN+rVV10": {"on_each_member's_sign": {"agree": 3, "disagree": 0, "too_close_to_tell": 1}, "on_each_pair's_order": {"agree": 6, "disagree": 0}, "mean_difference": -0.398, "mean_absolute_difference_as_percent_of_the_mean_size": 33.2, "mean_absolute_difference_in_changes_between_members_as_percent_of_their_mean_size": 11.7}, "PBEsol against r²SCAN+rVV10": {"on_each_member's_sign": {"agree": 3, "disagree": 0, "too_close_to_tell": 1}, "on_each_pair's_order": {"agree": 6, "disagree": 0}, "mean_difference": -0.0575, "mean_absolute_difference_as_percent_of_the_mean_size": 7.3, "mean_absolute_difference_in_changes_between_members_as_percent_of_their_mean_size": 15.4}}}]}